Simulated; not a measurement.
{"material": "amorphous Si₆₉Y₃₁ oxynitride with 30% N", "family": "silicate, aluminate and oxynitride glasses", "design": {"Al": 0, "Mg": 0, "Sr": 0, "La": 0, "Y": 31, "Sc": 0, "Ta": 0, "Ti": 0, "nitrogen": 30}, "nominal_atomic_percent": {"Si": 26.49, "Y": 11.9, "O": 43.12, "N": 18.48}, "method": "One small cell of this glass, which a learned potential quenched from the melt. r²SCAN in the DFT code relaxed the atoms without spin, in a cell whose volume the potential had set, and HSE06 was run on the result. A gap lies between a cell's highest filled and lowest empty levels at Γ, so tail and defect states count. The formation energy is from the elements' crystals and O₂ and N₂ molecules, with no correction. The quench is many orders of magnitude faster than any real melt's, and the glass has no hydrogen or pores, so a deposited film may be denser or lighter. This composition may crystallise, unmix or lose nitrogen when it is really melted.", "check_against_measurements": "None of these values has been checked against measurements.", "atoms_in_the_cell": {"N": 15, "O": 35, "Si": 22, "Y": 9}, "shows_crystalline_order": false, "formation_energy_ev_per_atom": -2.534, "r2scan_gap_ev": 3.539, "hse06_gap_ev": 4.471, "relaxation": {"converged": true, "steps": 5, "energy_change_ev": -0.096, "largest_force_left_ev_per_angstrom": 0.058}, "structure_from_the_learned_potential": {"cubic_cell_side_angstrom": 10.187, "positions_angstrom": {"N": [[7.799, 6.086, 3.116], [5.638, 4.86, 8.017], [4.833, 2.868, 4.519], [8.854, 2.352, 9.74], [2.382, 10.164, 0.92], [6.147, 7.576, 6.76], [7.542, 7.975, 1.474], [2.447, 0.081, 8.238], [3.545, 8.564, 6.139], [2.206, 3.798, 5.434], [6.732, 0.972, 3.038], [7.957, 9.761, 7.308], [5.451, 8.477, 3.984], [4.058, 2.763, 7.302], [2.392, 6.91, 1.857]], "O": [[7.238, 7.862, 9.103], [6.324, 0.292, 5.417], [1.755, 5.726, 7.36], [2.499, 8.904, 3.67], [6.777, 2.182, 7.205], [3.063, 1.041, 5.715], [5.087, 0.134, 7.593], [3.069, 2.566, 0.442], [10.019, 5.102, 5.621], [4.835, 6.11, 5.43], [4.17, 1.166, 2.335], [0.585, 3.88, 9.327], [5.592, 2.644, 9.448], [3.094, 5.535, 9.826], [0.842, 9.12, 5.508], [8.125, 8.965, 3.935], [5.341, 6.224, 1.877], [7.283, 5.226, 5.878], [10.053, 7.658, 2.843], [7.312, 5.233, 0.509], [8.756, 7.034, 7.093], [8.739, 4.424, 7.863], [9.384, 1.206, 4.227], [1.843, 7.995, 9.546], [0.482, 4.931, 2.804], [8.627, 3.074, 2.703], [0.422, 6.18, 0.612], [7.55, 0.078, 10.094], [9.209, 0.633, 1.737], [0.045, 10.076, 9.533], [10.173, 2.284, 7.193], [5.283, 9.139, 0.346], [1.873, 6.658, 4.894], [1.561, 1.837, 2.769], [5.689, 3.401, 2.162]], "Si": [[7.567, 8.126, 7.532], [0.856, 6.406, 2.274], [6.969, 6.355, 1.629], [8.763, 5.464, 6.637], [6.613, 9.713, 4.044], [2.675, 1.518, 1.636], [5.939, 5.859, 6.742], [5.003, 7.858, 5.506], [1.709, 9.626, 9.639], [9.596, 3.136, 8.45], [3.568, 2.688, 5.659], [3.502, 10.143, 6.897], [8.364, 1.502, 2.944], [8.991, 0.804, 0.076], [2.034, 6.624, 0.221], [1.557, 5.339, 5.835], [8.378, 7.668, 2.964], [5.6, 3.158, 7.872], [6.88, 8.823, 0.166], [2.182, 8.257, 5.132], [5.331, 2.095, 3.094], [6.625, 0.567, 6.954]], "Y": [[5.113, 4.529, 0.297], [10.178, 0.154, 7.091], [0.353, 3.21, 4.166], [0.631, 9.928, 3.243], [4.011, 8.406, 2.145], [2.467, 4.008, 8.362], [4.377, 0.857, 9.658], [5.946, 4.871, 3.88], [9.281, 4.267, 0.916]]}}, "structure_relaxed_by_dft": {"cubic_cell_side_angstrom": 10.187, "positions_angstrom": {"N": [[7.781, 6.078, 3.119], [5.65, 4.85, 8.028], [4.811, 2.862, 4.5], [8.849, 2.342, 9.725], [2.354, 10.186, 0.931], [6.153, 7.576, 6.77], [7.514, 7.982, 1.499], [2.455, 0.106, 8.258], [3.534, 8.568, 6.144], [2.194, 3.797, 5.447], [6.744, 0.954, 3.044], [7.954, 9.753, 7.332], [5.442, 8.468, 3.991], [4.061, 2.773, 7.3], [2.393, 6.932, 1.851]], "O": [[7.207, 7.848, 9.133], [6.321, 0.273, 5.421], [1.777, 5.748, 7.363], [2.51, 8.914, 3.677], [6.776, 2.165, 7.195], [3.055, 1.04, 5.718], [5.078, 0.14, 7.585], [3.102, 2.601, 0.459], [10.025, 5.12, 5.629], [4.823, 6.113, 5.448], [4.184, 1.154, 2.318], [0.578, 3.86, 9.3], [5.603, 2.641, 9.444], [3.103, 5.566, 9.831], [0.836, 9.124, 5.491], [8.126, 8.942, 3.962], [5.339, 6.205, 1.889], [7.273, 5.246, 5.886], [10.046, 7.671, 2.812], [7.3, 5.255, 0.511], [8.744, 7.024, 7.142], [8.749, 4.399, 7.843], [9.415, 1.201, 4.196], [1.834, 8.01, 9.534], [0.469, 4.945, 2.795], [8.64, 3.055, 2.659], [0.434, 6.157, 0.598], [7.538, 0.073, 10.096], [9.228, 0.628, 1.719], [0.04, 10.072, 9.507], [10.163, 2.249, 7.172], [5.277, 9.137, 0.368], [1.881, 6.664, 4.903], [1.589, 1.866, 2.78], [5.713, 3.39, 2.167]], "Si": [[7.555, 8.121, 7.568], [0.858, 6.412, 2.258], [6.963, 6.36, 1.642], [8.76, 5.465, 6.637], [6.618, 9.689, 4.049], [2.691, 1.543, 1.631], [5.93, 5.863, 6.761], [4.999, 7.859, 5.523], [1.705, 9.637, 9.642], [9.603, 3.112, 8.427], [3.565, 2.682, 5.672], [3.493, 10.147, 6.902], [8.38, 1.49, 2.923], [8.978, 0.794, 0.061], [2.028, 6.64, 0.209], [1.568, 5.343, 5.853], [8.372, 7.654, 2.972], [5.598, 3.145, 7.866], [6.87, 8.825, 0.189], [2.177, 8.265, 5.13], [5.331, 2.085, 3.09], [6.622, 0.56, 6.955]], "Y": [[5.119, 4.52, 0.295], [10.163, 0.138, 7.092], [0.366, 3.228, 4.152], [0.671, 9.93, 3.202], [4.025, 8.415, 2.154], [2.489, 4.029, 8.377], [4.379, 0.865, 9.665], [5.923, 4.875, 3.864], [9.271, 4.27, 0.877]]}}, "run_times": ["a learned potential's quench at 7 K/ps in LAMMPS, 4 melts to a run, 4 runs (401 atoms): 4,231 to 4,460 s each on 4 vCPUs (AMD EPYC).", "a learned potential's quench of 6 small cells in LAMMPS (81 atoms): 267 s on 4 vCPUs (AMD EPYC).", "r²SCAN relaxation, 6 runs (78 to 81 atoms): 23 to 100 s each on 16 vCPUs (AMD EPYC, Intel Xeon).", "r²SCAN single point, 6 runs (78 to 81 atoms): 8 to 28 s each on 16 vCPUs (AMD EPYC, Intel Xeon).", "HSE06 single point, 6 runs (78 to 81 atoms): 14 to 50 s each on 16 vCPUs (AMD EPYC, Intel Xeon)."]}